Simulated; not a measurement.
{"material": "P6₃/mmc NiSb(0001) on P6₃/m Si₃N₄(0001)", "family": "metals on semiconductors and insulators", "design": {"substrate": "Si3N4", "film": "NiSb", "fit": 1}, "method": "One abrupt interface between two stoichiometric slabs in vacuum, at 0 K, with the film strained to the substrate. Indices are on the axes of each space group's standard setting. Each crystal was relaxed beforehand in r²SCAN+rVV10 in VASP. The learned potential PET-MAD ranked its faces and endings, and with D3 chose the arrangement, and but for magnetic metals and some other magnets set the film's thinning and inner displacements and each slab's far face, which DFT holds as they are. r²SCAN+rVV10 in our DFT code (PAW, 480 eV, dipole correction) relaxed up to 6 Å on each side of the interface, and the same atoms of each slab alone, for up to three pairs of endings. The values are those of the pair with the highest work of separation less the cost of its two cuts, which is the potential's. That pair's bare film is then compared, by its shape, with a table, made once beforehand, of the substrates that this library's calculations relaxed for the same cut of its face. Here the most like of them lies clearly above the lowest in a cell that tiles this one, of those with no more paired anions. So the film is also started from that lowest slab, strained to fit, and relaxed and run in the same way as the search's. It ends 0.92 J/m² lower, so the work of separation, the film's bare levels and the dipole are that film's. Band edges are those of the unstrained bulk crystals in HSE06, plus any spin–orbit shift, lined up by the atoms' potentials in each slab's middle, and followed to the interface along any field there.", "check_against_measurements": {"summary": "The barriers were compared with published measurements on 249 pairs, whatever face was measured and with a pair's two barriers related by its measured gap, and were 0.45 eV off for electrons and 0.53 for holes (root mean square), with the largest misses on wide gaps. Their differences between two substrates under one metal beat predicting none, though for electrons only narrowly without the gaps of over 5 eV, but those between two metals on one substrate didn't: they were 0.44 eV off against 0.38, though 70% of those measured at 0.2 eV or more had the right sign. The works were compared with those of 62 pairs, mostly from liquid drops on ceramics or glass and then raised by 28% (the median by which the solid metals' calculated surface energies exceed their liquids' measured surface tensions), and were 0.76 J/m² too high on average, most of all on nitrides, SiC and diamond, and their differences were worse than predicting none (1.04 against 0.54 J/m²). The dipole is unchecked. Where two metals' barriers were calculated to differ by 0.65 eV or more, the measured difference was typically a third of that, so a ranking of metals is the calculation's, and may not hold in real contacts. The 25 electron barriers that were calculated at 0.6 eV or less, with 1.5 eV or more for holes, were 0.5 eV too low on average. About a fifth of the library was added after this comparison: most of its magnets, ordered alloys and semimetals, every crystal of over 24 atoms, and those with Pr, Nd or a noble gas. Eleven electron barriers with those metals, seven of them Cr's, were then 0.77 eV off, or 0.43 without Cr on BN, which was 2.2 eV too low. Three more were stopped unfinished.", "properties": {"electron barrier": {"bar": "missed, with an error in a change of substrate of 0.63 eV, against a bar of 0.40 and 1.31 for predicting no change", "least_change_taken_as_resolved": "0.65 eV"}, "hole barrier": {"bar": "missed, with an error in a change of substrate of 0.80 eV, against a bar of 0.40 and 1.71 for predicting no change", "least_change_taken_as_resolved": "0.8 eV"}}, "failed": {"a barrier's change between two metals on one substrate": "an error of 0.44 eV, against a bar of 0.40 and 0.38 for predicting no change", "work of separation": "an error in a change of 1.04 J/m², against a bar of 0.45 and 0.54 for predicting no change"}}, "known_limit": "Against measurements of liquid metals on crystals with a gap, this method's works of separation did worse than predicting no change. They are those of ideal, clean faces, and can be many times the measured ones, above all on diamond, SiC and nitrides.", "warnings": ["Nothing tests how far the two crystals would react in time, or whether this interface could be grown. Other faces, endings or oxygen contents can give very different values."], "caution": "Some of these results are doubtful; see the notes after them.", "substrate": {"formula": "Si3N4", "space_group": "P6_3/m", "lattice_lengths_A": [7.597, 7.597, 2.903], "face": "(0001)", "cells_in_the_ending": 1, "outer_planes_before_relaxing": "Si₃N₄, Si₃N₄ at 1.5 Å, Si₃N₄ at 2.9 Å", "on_the_relaxed_bare_face": "each element's outermost atom lies at a depth of 0.0 Å for N and 0.5 Å for Si", "hse06_gap_eV": 5.78, "r2scan_rvv10_gap_without_spin_orbit_coupling_eV": 4.97, "spin_orbit_coupling_included": false, "bare_ionisation_energy_eV": 6.81, "bare_electron_affinity_eV": 1.03}, "film": {"formula": "NiSb", "space_group": "P6_3/mmc", "lattice_lengths_A": [3.915, 3.915, 5.102], "face": "(0001)", "cells_in_the_ending": 1, "outer_planes_before_relaxing": "Ni, Sb at 1.3 Å, Ni at 2.6 Å", "on_the_relaxed_bare_face": "each element's outermost atom lies at a depth of 0.0 Å for Ni and 0.5 Å for Sb", "note": "The lattice lengths are the unstrained crystal's, and the bare levels the strained film's.", "bare_work_function_eV": 4.43}, "fit": "4 cells of NiSb(0001) on 1 of Si₃N₄(0001), with [1-210] along [11-20], in 50.0 Å² and 131 atoms; the film is strained by −3.0% and −3.0% in the plane and +3.5% along its normal", "values": {"electron_barrier_eV": 4.79, "hole_barrier_eV": 1.0, "work_of_separation_J_per_m2": 2.1, "shortest_distance_across_A": 1.88, "interface_dipole_eV": -1.39}, "standard_errors": {}, "definitions": {"electron_barrier_eV": "The substrate's conduction edge less the Fermi level.", "hole_barrier_eV": "The Fermi level less the substrate's valence edge.", "work_of_separation_J_per_m2": "The energy to part the interface into two relaxed slabs, with the film still strained.", "shortest_distance_across_A": "The shortest distance between an atom of the substrate and one of the film.", "interface_dipole_eV": "How far joining raises the film's levels against the substrate's, from where a common vacuum level puts them."}, "search": ["the learned potential PET-MAD, with D3's dispersion, relaxed 32 placings of 2 pairs of endings, and has a work of separation of 3.23 J/m² for this one, against its own bare slabs", "Si₃N₄ ends, before relaxing and in one cell of its face, in Si₃N₄, Si₃N₄ at 1.5 Å, Si₃N₄ at 2.9 Å", "NiSb ends, before relaxing and in one cell of its face, in Ni, Sb at 1.3 Å, Ni at 2.6 Å"], "other_endings": [], "bonding": "shortest distance across 1.88 Å (Ni–N, the film's atom first); contacts within 1.17 times their covalent radii and 0.7 Å of both atoms' shortest: Ni–N 8.0 per nm² at 1.88–1.90 Å, Ni–Si 6.0 per nm² at 2.47–2.51 Å", "structure": {"cell_A": [[7.597, 0.0, 0.0], [-3.799, 6.579, 0.0], [0.0, 0.0, 44.8]], "symbols": "Si Si Si N N N N Si Si Si N N N N Si Si Si N N N N Si Si Si N N N N Si Si Si N N N N Si Si Si N N N N Si Si Si N N N N Si Si Si N N N N Si Si Si N N N N Si Si Si N N N N Si Si Si N N N N Si Si Si N N N N Si Si Si N N N N Sb Ni Sb Ni Sb Ni Sb Ni Sb Ni Sb Ni Sb Ni Sb Ni Sb Ni Sb Ni Sb Ni Sb Ni Sb Ni Sb Ni Sb Ni Sb Ni Sb Ni Sb Ni Sb Ni Sb Ni", "substrate_atoms": 91, "positions_from_the_learned_potential_A": [[0.04, 2.71, 7.41], [-1.48, 5.19, 7.41], [1.43, 5.27, 7.4], [-0.0, 4.39, 6.94], [1.41, 1.93, 7.14], [4.76, 4.4, 7.14], [5.22, 0.26, 7.13], [3.98, 3.91, 8.54], [5.19, 1.18, 8.54], [2.23, 1.5, 8.54], [3.8, 2.19, 8.6], [2.34, 4.55, 8.64], [-1.04, 2.27, 8.64], [-1.32, 6.34, 8.64], [-0.19, 2.65, 10.11], [-1.41, 5.41, 10.11], [1.59, 5.1, 10.11], [-0.0, 4.39, 10.06], [1.38, 1.91, 10.06], [4.76, 4.43, 10.06], [5.25, 0.24, 10.06], [4.01, 3.91, 11.52], [5.18, 1.16, 11.52], [2.21, 1.52, 11.52], [3.8, 2.19, 11.53], [2.42, 4.6, 11.54], [-1.02, 2.19, 11.54], [-1.39, 6.37, 11.54], [-0.22, 2.67, 12.98], [-1.38, 5.43, 12.98], [1.59, 5.06, 12.98], [-0.0, 4.39, 12.98], [1.37, 1.97, 12.98], [4.82, 4.41, 12.98], [5.2, 0.2, 12.98], [4.01, 3.91, 14.43], [5.18, 1.15, 14.43], [2.21, 1.52, 14.43], [3.8, 2.19, 14.43], [2.43, 4.61, 14.43], [-1.02, 2.17, 14.43], [-1.41, 6.38, 14.43], [-0.22, 2.67, 15.88], [-1.38, 5.43, 15.88], [1.59, 5.06, 15.88], [-0.0, 4.39, 15.88], [1.37, 1.97, 15.88], [4.82, 4.41, 15.88], [5.2, 0.2, 15.88], [4.01, 3.91, 17.33], [5.18, 1.15, 17.33], [2.21, 1.52, 17.33], [3.8, 2.19, 17.33], [2.43, 4.61, 17.33], [-1.02, 2.17, 17.33], [-1.41, 6.38, 17.33], [-0.22, 2.67, 18.78], [-1.38, 5.43, 18.78], [1.59, 5.06, 18.78], [-0.0, 4.39, 18.78], [1.37, 1.97, 18.78], [4.82, 4.41, 18.78], [5.2, 0.2, 18.78], [4.01, 3.91, 20.24], [5.18, 1.15, 20.24], [2.21, 1.52, 20.24], [3.8, 2.19, 20.24], [2.42, 4.61, 20.22], [-1.02, 2.18, 20.22], [-1.4, 6.37, 20.22], [-0.2, 2.67, 21.67], [-1.38, 5.41, 21.67], [1.58, 5.07, 21.67], [0.0, 4.39, 21.67], [1.38, 1.96, 21.68], [4.8, 4.41, 21.68], [5.22, 0.21, 21.68], [4.01, 3.92, 23.17], [5.19, 1.15, 23.17], [2.21, 1.51, 23.17], [3.8, 2.19, 23.24], [2.39, 4.54, 23.09], [-1.06, 2.24, 23.08], [-1.33, 6.38, 23.08], [-0.25, 2.57, 24.58], [-1.44, 5.51, 24.58], [1.7, 5.08, 24.58], [-0.0, 4.39, 24.58], [1.28, 1.84, 24.56], [4.75, 4.55, 24.56], [5.37, 0.19, 24.56], [-1.88, 3.29, 37.86], [3.82, 4.39, 36.54], [-1.88, 5.49, 35.31], [3.82, 4.39, 33.95], [-1.88, 3.29, 32.66], [3.82, 4.39, 31.34], [-1.9, 5.49, 30.04], [3.79, 4.42, 28.72], [5.64, 3.31, 27.41], [3.59, 4.39, 26.05], [3.82, 0.0, 37.86], [1.92, 1.1, 36.54], [3.82, 2.2, 35.31], [1.92, 1.1, 33.95], [3.82, 0.0, 32.66], [1.92, 1.1, 31.34], [3.81, 2.2, 30.03], [1.9, 1.06, 28.72], [3.87, 0.07, 27.41], [2.02, 0.91, 26.05], [1.92, 3.29, 37.86], [0.02, 4.39, 36.54], [1.92, 5.49, 35.31], [0.02, 4.39, 33.95], [1.92, 3.29, 32.66], [0.02, 4.39, 31.34], [1.93, 5.5, 30.03], [0.02, 4.39, 28.81], [1.94, 3.21, 27.42], [0.03, 4.4, 26.47], [0.02, 0.0, 37.86], [5.72, 1.1, 36.54], [0.02, 2.2, 35.31], [5.72, 1.1, 33.95], [0.02, 0.0, 32.66], [5.72, 1.1, 31.34], [0.02, 2.18, 30.04], [5.75, 1.11, 28.72], [0.01, 0.0, 27.25], [5.82, 1.3, 26.05]], "relaxed_positions_A": [[0.04, 2.71, 7.41], [-1.48, 5.19, 7.41], [1.43, 5.27, 7.4], [-0.0, 4.39, 6.94], [1.41, 1.93, 7.14], [4.76, 4.4, 7.14], [5.22, 0.26, 7.13], [3.98, 3.91, 8.54], [5.19, 1.18, 8.54], [2.23, 1.5, 8.54], [3.8, 2.19, 8.6], [2.34, 4.55, 8.64], [-1.04, 2.27, 8.64], [-1.32, 6.34, 8.64], [-0.19, 2.65, 10.11], [-1.41, 5.41, 10.11], [1.59, 5.1, 10.11], [-0.0, 4.39, 10.06], [1.38, 1.91, 10.06], [4.76, 4.43, 10.06], [5.25, 0.24, 10.06], [4.01, 3.91, 11.52], [5.18, 1.16, 11.52], [2.21, 1.52, 11.52], [3.8, 2.19, 11.53], [2.42, 4.6, 11.54], [-1.02, 2.19, 11.54], [-1.39, 6.37, 11.54], [-0.22, 2.67, 12.98], [-1.38, 5.43, 12.98], [1.59, 5.06, 12.98], [0.0, 4.39, 12.98], [1.37, 1.97, 12.98], [4.82, 4.41, 12.98], [5.2, 0.2, 12.98], [4.01, 3.91, 14.43], [5.18, 1.15, 14.43], [2.21, 1.52, 14.43], [3.8, 2.19, 14.43], [2.43, 4.61, 14.43], [-1.02, 2.17, 14.43], [-1.41, 6.38, 14.43], [-0.22, 2.67, 15.88], [-1.38, 5.43, 15.88], [1.59, 5.06, 15.88], [0.0, 4.39, 15.88], [1.37, 1.97, 15.88], [4.82, 4.41, 15.88], [5.2, 0.2, 15.88], [4.01, 3.91, 17.33], [5.18, 1.15, 17.33], [2.21, 1.52, 17.33], [3.8, 2.19, 17.33], [2.43, 4.61, 17.33], [-1.02, 2.17, 17.33], [-1.41, 6.38, 17.33], [-0.22, 2.67, 18.78], [-1.38, 5.43, 18.78], [1.59, 5.06, 18.78], [0.0, 4.39, 18.78], [1.37, 1.97, 18.78], [4.82, 4.41, 18.78], [5.2, 0.2, 18.78], [4.01, 3.91, 20.24], [5.18, 1.15, 20.24], [2.21, 1.52, 20.24], [3.8, 2.19, 20.25], [2.42, 4.61, 20.23], [-1.02, 2.17, 20.23], [-1.41, 6.37, 20.23], [-0.2, 2.68, 21.67], [-1.38, 5.42, 21.68], [1.58, 5.07, 21.68], [-0.0, 4.39, 21.68], [1.38, 1.96, 21.7], [4.81, 4.41, 21.7], [5.21, 0.21, 21.69], [4.0, 3.92, 23.18], [5.18, 1.15, 23.17], [2.2, 1.51, 23.17], [3.8, 2.19, 23.26], [2.39, 4.54, 23.1], [-1.06, 2.23, 23.1], [-1.33, 6.38, 23.1], [-0.26, 2.56, 24.59], [-1.45, 5.52, 24.6], [1.7, 5.08, 24.6], [-0.01, 4.38, 24.59], [1.28, 1.83, 24.59], [4.74, 4.56, 24.59], [5.37, 0.2, 24.59], [-1.87, 3.29, 37.93], [3.82, 4.39, 36.61], [-1.87, 5.49, 35.38], [3.82, 4.39, 34.02], [-1.87, 3.29, 32.73], [3.82, 4.39, 31.41], [-1.89, 5.49, 30.09], [3.8, 4.42, 28.75], [5.66, 3.33, 27.43], [3.6, 4.4, 26.09], [3.82, 0.0, 37.93], [1.92, 1.1, 36.61], [3.82, 2.2, 35.38], [1.92, 1.1, 34.02], [3.82, 0.01, 32.73], [1.92, 1.1, 31.41], [3.82, 2.2, 30.06], [1.9, 1.05, 28.76], [3.87, 0.06, 27.45], [2.0, 0.92, 26.09], [1.92, 3.29, 37.93], [0.03, 4.39, 36.61], [1.92, 5.49, 35.38], [0.02, 4.39, 34.02], [1.92, 3.29, 32.73], [0.02, 4.39, 31.41], [1.94, 5.5, 30.08], [0.02, 4.39, 28.86], [1.93, 3.22, 27.47], [0.05, 4.41, 26.47], [0.03, 0.0, 37.93], [5.72, 1.1, 36.61], [0.03, 2.2, 35.38], [5.72, 1.1, 34.02], [0.02, 0.01, 32.73], [5.72, 1.1, 31.41], [0.03, 2.18, 30.09], [5.76, 1.12, 28.75], [0.01, 0.01, 27.31], [5.83, 1.28, 26.08]], "largest_force_eV_per_A": 0.075}, "notes_on_the_results": {"warnings": ["Alone, the slab of NiSb has rearranged, moving an atom of Ni by 2.7 Å. Its bare levels are that slab's, and the work is measured against it.", "The joined cell is the search's own, and wasn't started again from the lower bare film, so it may not be the lowest. A lower one would have a higher work, and could have another line-up and dipole.", "The comparison with measurements had each search's own bare slabs and joined cell, so it doesn't test a work that is found this way."]}, "run_times": ["structure search with the learned potential PET-MAD and D3 (131 atoms): 511 s on 16 vCPUs (AMD EPYC).", "r²SCAN+rVV10 potentials and edges of a bulk crystal in our DFT code (14 atoms): 7 s on 16 vCPUs (AMD EPYC).", "HSE06 band edges of a bulk crystal in our DFT code (14 atoms): 12 s on 16 vCPUs (AMD EPYC).", "r²SCAN+rVV10 relaxation of a slab in our DFT code, 3 runs (40 to 131 atoms): 70 to 639 s each on 16 vCPUs (AMD EPYC, Intel Xeon).", "r²SCAN+rVV10 single point of a slab in our DFT code, 3 runs (40 to 131 atoms): 33 to 324 s each on 16 vCPUs (AMD EPYC).", "r²SCAN+rVV10 relaxation of the film that starts from the table's slab in our DFT code (40 atoms): 204 s on 16 vCPUs (Intel Xeon).", "r²SCAN+rVV10 single point of the film that starts from the table's slab in our DFT code (40 atoms): 123 s on 16 vCPUs (Intel Xeon).", "HSE06 band edges of Si₃N₄, at listed points and over the zone, in our DFT code (14 atoms): 13 s on 16 vCPUs (Intel Xeon)."]}